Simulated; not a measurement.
{"series": "Guests on sites of Si at the stacking fault on (0 0 0 1), with a shift of 1/6[2 -1 -1 0] in C40 TaSi2", "what_changes": "the guest", "about": "These values are gathered from the members' own records, and the series may have further members that aren't given here. A pair of members is compared in the methods that have both. The methods disagree on it if two put it in opposite orders, each by more than any stated margin, and it's otherwise too close to tell if one is within that margin. Signs are counted likewise. A percentage is null where the mean size is within the margin. Agreement between methods doesn't show that they're right.", "quantities": [{"quantity": "the segregation energy on the site nearest the fault's middle, in eV", "methods_and_checks": ["Each energy is against a site far from the fault, and is negative where the fault binds the guest. r²SCAN relaxed a member in our DFT code, with plane waves and PAW, and any other functional is a single point on that structure, scaled to its own volume but for HSE06 and TASK. These segregation energies haven't been checked against measurements."], "members": [{"member": "a vacancy of Si", "r2SCAN": 0.086, "PBEsol": 0.096, "RPBE": 0.099}, {"member": "B on a site of Si", "r2SCAN": 0.118, "PBEsol": 0.139, "RPBE": 0.12}, {"member": "C on a site of Si", "r2SCAN": -0.247, "PBEsol": -0.132, "RPBE": -0.201}, {"member": "N on a site of Si", "note": "The two farthest sites differ by 0.457 eV, or 57% of the largest energy near the fault, so the reference is that uncertain. An atom moved by 1.3 Å, so a defect has left the site by which it's listed. The guest lies 1.26 Å off its site at the reference, and not every direction was tried at each site. ", "r2SCAN": -0.063, "PBEsol": -0.076, "RPBE": -0.002}, {"member": "O on a site of Si", "note": "An atom moved by 1.5 Å, so a defect has left the site by which it's listed. The guest lies 1.33 Å off its site at the reference, and not every direction was tried at each site. ", "r2SCAN": 0.066, "PBEsol": -0.037, "RPBE": -0.014}, {"member": "F on a site of Si", "note": "The guest lies 0.56 Å off its site at the reference, and not every direction was tried at each site. ", "r2SCAN": -0.447, "PBEsol": -0.378, "RPBE": -0.392, "r2SCAN in VASP": -0.447}, {"member": "P on a site of Si", "r2SCAN": -0.125, "PBEsol": -0.104, "RPBE": -0.112}, {"member": "S on a site of Si", "r2SCAN": -0.291, "PBEsol": -0.249, "RPBE": -0.26}, {"member": "Ga on a site of Si", "r2SCAN": 0.036, "PBEsol": 0.036, "RPBE": 0.03}, {"member": "Ge on a site of Si", "r2SCAN": -0.044, "PBEsol": -0.04, "RPBE": -0.043}, {"member": "As on a site of Si", "r2SCAN": -0.156, "PBEsol": -0.139, "RPBE": -0.144}, {"member": "Se on a site of Si", "r2SCAN": -0.291, "PBEsol": -0.257, "RPBE": -0.264}, {"member": "In on a site of Si", "r2SCAN": -0.082, "PBEsol": -0.066, "RPBE": -0.08}, {"member": "Sn on a site of Si", "r2SCAN": -0.147, "PBEsol": -0.134, "RPBE": -0.14}, {"member": "Sb on a site of Si", "r2SCAN": -0.221, "PBEsol": -0.204, "RPBE": -0.208}], "agreement": {"margin": 0.01, "all methods": {"on_each_member's_sign": {"agree": 13, "disagree": 1, "too_close_to_tell": 1}, "on_each_pair's_order": {"agree": 95, "disagree": 4, "too_close_to_tell": 6}}, "PBEsol against r2SCAN": {"on_each_member's_sign": {"agree": 14, "disagree": 1}, "on_each_pair's_order": {"agree": 97, "disagree": 2, "too_close_to_tell": 6}, "mean_difference": 0.0175, "mean_absolute_difference_as_percent_of_the_mean_size": 20.5, "mean_absolute_difference_in_changes_between_members_as_percent_of_their_mean_size": 24.2}, "RPBE against r2SCAN": {"on_each_member's_sign": {"agree": 13, "disagree": 1, "too_close_to_tell": 1}, "on_each_pair's_order": {"agree": 99, "disagree": 3, "too_close_to_tell": 3}, "mean_difference": 0.0131, "mean_absolute_difference_as_percent_of_the_mean_size": 15.2, "mean_absolute_difference_in_changes_between_members_as_percent_of_their_mean_size": 18.0}}}, {"quantity": "the segregation energy on the next site, 1.1 Å from the fault's middle, in eV", "methods_and_checks": ["Each energy is against a site far from the fault, and is negative where the fault binds the guest. r²SCAN relaxed a member in our DFT code, with plane waves and PAW, and any other functional is a single point on that structure, scaled to its own volume but for HSE06 and TASK. These segregation energies haven't been checked against measurements."], "members": [{"member": "a vacancy of Si", "r2SCAN": 0.297, "PBEsol": 0.294, "RPBE": 0.31}, {"member": "B on a site of Si", "r2SCAN": 0.454, "PBEsol": 0.439, "RPBE": 0.43}, {"member": "C on a site of Si", "r2SCAN": -0.738, "PBEsol": -0.586, "RPBE": -0.72}, {"member": "N on a site of Si", "note": "The two farthest sites differ by 0.457 eV, or 57% of the largest energy near the fault, so the reference is that uncertain. An atom moved by 1.3 Å, so a defect has left the site by which it's listed. The guest lies 1.26 Å off its site at the reference, and not every direction was tried at each site. ", "r2SCAN": -0.802, "PBEsol": -0.761, "RPBE": -0.687}, {"member": "O on a site of Si", "note": "An atom moved by 1.5 Å, so a defect has left the site by which it's listed. The guest lies 1.33 Å off its site at the reference, and not every direction was tried at each site. ", "r2SCAN": -0.268, "PBEsol": -0.233, "RPBE": -0.223}, {"member": "F on a site of Si", "note": "The guest lies 0.56 Å off its site at the reference, and not every direction was tried at each site. ", "r2SCAN": -0.419, "PBEsol": -0.369, "RPBE": -0.364, "r2SCAN in VASP": -0.419}, {"member": "P on a site of Si", "r2SCAN": -0.162, "PBEsol": -0.149, "RPBE": -0.161}, {"member": "S on a site of Si", "r2SCAN": -0.482, "PBEsol": -0.433, "RPBE": -0.46}, {"member": "Ga on a site of Si", "r2SCAN": 0.08, "PBEsol": 0.085, "RPBE": 0.063}, {"member": "Ge on a site of Si", "r2SCAN": -0.071, "PBEsol": -0.062, "RPBE": -0.079}, {"member": "As on a site of Si", "r2SCAN": -0.296, "PBEsol": -0.271, "RPBE": -0.289}, {"member": "Se on a site of Si", "r2SCAN": -0.589, "PBEsol": -0.54, "RPBE": -0.563}, {"member": "In on a site of Si", "r2SCAN": -0.163, "PBEsol": -0.132, "RPBE": -0.161}, {"member": "Sn on a site of Si", "r2SCAN": -0.333, "PBEsol": -0.295, "RPBE": -0.317}, {"member": "Sb on a site of Si", "r2SCAN": -0.53, "PBEsol": -0.481, "RPBE": -0.498}], "agreement": {"margin": 0.01, "all methods": {"on_each_member's_sign": {"agree": 15, "disagree": 0}, "on_each_pair's_order": {"agree": 103, "disagree": 1, "too_close_to_tell": 1}}, "PBEsol against r2SCAN": {"on_each_member's_sign": {"agree": 15, "disagree": 0}, "on_each_pair's_order": {"agree": 104, "disagree": 0, "too_close_to_tell": 1}, "mean_difference": 0.0352, "mean_absolute_difference_as_percent_of_the_mean_size": 9.9, "mean_absolute_difference_in_changes_between_members_as_percent_of_their_mean_size": 9.3}, "RPBE against r2SCAN": {"on_each_member's_sign": {"agree": 15, "disagree": 0}, "on_each_pair's_order": {"agree": 103, "disagree": 1, "too_close_to_tell": 1}, "mean_difference": 0.0202, "mean_absolute_difference_as_percent_of_the_mean_size": 7.1, "mean_absolute_difference_in_changes_between_members_as_percent_of_their_mean_size": 8.8}}}]}